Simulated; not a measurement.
{"reaction": "GeCl2 + SiH3 → GeCl + SiH3Cl", "what": "Abstraction in the gas: SiH3 takes Cl from Ge.", "about": "One reaction of two uncharged molecules in the gas. The first is a precursor for atomic layer or chemical vapour deposition, a fragment of one or the product of its earlier exchanges, and the other a co-reactant, etchant, by-product or radical that it may meet. Such reactions run where doses overlap, and are only analogues of those on a surface. The reaction was listed by rule, so the same pair may react faster in another way, and its molecules may never have been made. Each is taken as a monomer, though some, such as BH3 and many of Al's, dimerise. Formulas show which atoms are joined, and no multiple bonds.", "method": {"program": "PySCF 2.15.1, in Gaussian basis sets with density fitting. Elements beyond Kr have scalar-relativistic core potentials, and lighter ones no relativity.", "search": "The learned potential OrbMol-v2 searched each molecule's shapes, conformers and spins. It sought the path from random guesses with the bonds half made, and by drawing the free molecules together, and followed each saddle down on both sides. Isomers of one complex are taken to interconvert freely.", "structures": "The lowest few forms of each molecule and the lowest path's saddles were relaxed in ωB97X-D3(BJ), in def2-TZVP with def2-SVP on C and H. So were that path's intermediates, and the reactants' complex and the deepest one where the potential binds them by over 34 kJ/mol, in one whole spin. That functional also gave the harmonic vibrations (by finite differences), the dipoles, the Mayer bond orders and the Hirshfeld charges, whose free atoms are spherical, spin-restricted Hartree–Fock ones.", "energies": "Single points on those structures in def2-TZVPD, with no counterpoise correction. ωB97M-V is the main method, and each molecule has the spin that is lowest in it. Open shells are unrestricted, and so is a singlet saddle, pair's complex or molecule with a partly filled d shell, where ωB97X-D3(BJ) finds that lower. Those states were tested for stability only in that functional, from which the others start. The d⁰ molecules of Cr, Ru and Os were tested too, unless a doubt says otherwise, but are taken as open shells only where all four functionals prefer that by 8 kJ/mol or more, since exact exchange favours it. Other singlet molecules are restricted and untested. r²SCAN has no exact exchange, and usually puts barriers too low. Spin–orbit coupling is left out, but for the levels of free O, OH and halogen atoms, which are from separate first-order PBE0 runs in our DFT code.", "CCSD(T)": "On restricted Hartree–Fock orbitals with a frozen core, in def2-TZVPP, plus MP2's change on going to def2-QZVPP. It isn't extrapolated to a complete basis. Transition metals' outer s and p shells, and the d shells of Ga to Br and In to I, are correlated in these valence bases with no counterpoise correction, which overbinds their saddles and complexes (by up to 26 kJ/mol, or 39%, in a few tests in MP2).", "thermal_terms": "Ideal gases at 1 bar, of rigid rotors with unscaled harmonic vibrations, each in one conformer. The entropy of modes under about 100 cm⁻¹ is damped by Grimme's formula. All the methods share these terms.", "rates": "Transition-state theory from the free reactants over each saddle, with Eckart's tunnelling. That is in series with their meeting, as hard spheres 5 Å across, and with the products' parting, by detailed balance with such a meeting (or for a single product, with its falling apart at kT/h). They're forward rates, in the limit of high pressure, with any complex in a steady state. An error of 10 kJ/mol changes one eightfold at 300 °C. The shared entropies' error can be tenfold too, and isn't in the spread."}, "known_errors": ["Against measurements on small molecules, ωB97M-V missed three of our five marks. Its reaction enthalpies are off by 7 kJ/mol on average (8%) in 27 cases with no transition metal, which passed, and by 20 (24%) in 14 with one, which missed. Its 16 rates of abstraction are off threefold on average, which passed. Its 12 other rates are off twentyfold, and their changes between like cases by 106%, which missed. The worst are its only two of transition metals: Ti(NMe2)4 with NH3 is ten million times too slow, for no known reason, and Fe(CO)4 with H2, which changes spin, 20,000 times too fast. Its 20 activation energies are off by 7 kJ/mol (42%), which missed. In that order CCSD(T), which lacks that Ti case, is off by 6%, 16%, elevenfold, eightfold and 21%. Four more cases have no calculated rate. Nearly all the rates are of silanes and germanes, and none is of Mo, W, Ru, Rh or Ir, nor of an exchange between centres, a silylation, an addition to an oxo or a transfer of O.", "In 47 random cases with a rate, most of them small, a separate search from other random starts gave one over ten times higher in 1 (2%), by 300,000 times, and over ten times lower in 2.", "DFT refines only the potential's lowest saddle for a stage, unless that fails. "], "molecules": {"GeCl2": {"spin": "singlet", "reacting_bonds": ["Ge–Cl 2.17 Å, order 1.10"], "charges_e": ["Ge +0.37"], "dipole_D": 2.05, "symmetry_number": 2}, "SiH3": {"spin": "doublet", "dipole_D": 0.01, "symmetry_number": 3}, "GeCl": {"spin": "doublet", "dipole_D": 1.72, "symmetry_number": 1}, "SiH3Cl": {"spin": "singlet", "reacting_bonds": ["Si–Cl 2.05 Å, order 1.13"], "charges_e": ["Si +0.34"], "dipole_D": 1.34, "symmetry_number": 3}}, "reaction_enthalpy_at_298_K_kJ_mol": {"ωB97M-V": -56.0, "PW6B95-D3(BJ)": -44.7, "PBE0-D3(BJ)": -41.3, "r²SCAN-D4": -34.6, "CCSD(T)": -51.1, "range": "21.4 kJ/mol, 47% of their mean size", "signs": "agree"}, "of_which_zero_point_kJ_mol": 10.0, "reaction_entropy_at_298_K_J_mol_K": -15.7, "ωB97M-V_reaction_free_energy_at_1_bar_kJ_mol": {"100 °C": -50.1, "200 °C": -48.4, "300 °C": -46.7, "400 °C": -44.9}, "paths": [{"whole_spin": "doublet", "tries": 312, "path": "The lowest found. A lower one may exist.", "stages": [{"saddle_between": "the reactants' complex and the products' complex, by descents in DFT", "imaginary_mode_cm-1": "203i", "enthalpy_over_the_free_reactants_at_298_K_kJ_mol": {"ωB97M-V": -39.1, "PW6B95-D3(BJ)": -46.6, "PBE0-D3(BJ)": -49.2, "r²SCAN-D4": -46.0, "CCSD(T)": -31.4, "range": "17.8 kJ/mol, 42% of their mean size", "signs": "agree"}, "of_which_zero_point_kJ_mol": 10.0, "entropy_at_298_K_J_mol_K": -147.9, "parting": ["Ge–Cl 2.43 Å, order 0.55"], "forming": ["Si–Cl 2.33 Å, order 0.65"], "other_bonds_between_the_two": ["Ge–Si 2.64 Å, order 0.55"], "charge_on_the_first_reactants_atoms_e": -0.06, "spin_on_them": 0.69, "structure_Å": "Cl 0.00 0.00 0.00; Ge -1.28 -0.67 -1.64; Cl -2.64 1.35 -1.74; Si -0.89 1.37 -3.28; H 0.58 1.11 -3.17; H -1.48 0.75 -4.49; H -1.01 2.84 -3.34"}], "lowest_complexes_found": [{"what": "the reactants' complex", "enthalpy_over_the_free_reactants_at_298_K_kJ_mol": {"ωB97M-V": -112.7, "PW6B95-D3(BJ)": -111.1, "PBE0-D3(BJ)": -122.7, "r²SCAN-D4": -119.4, "range": "11.6 kJ/mol, 10% of their mean size", "signs": "agree"}, "entropy_at_298_K_J_mol_K": -141.1, "parting": ["Ge–Cl 2.16 Å, order 1.04"], "forming": ["Si–Cl 3.67 Å, order 0.04"], "other_bonds_between_the_two": ["Ge–Si 2.40 Å, order 0.88"], "charge_on_the_first_reactants_atoms_e": -0.08, "spin_on_them": 0.81}]}], "rates": {"°C": [100, 200, 300, 400], "log10_rate_constant_cm3_per_molecule_and_s": {"ωB97M-V": [-9.4, -9.9, -10.4, -10.8], "PW6B95-D3(BJ)": [-9.4, -9.4, -9.8, -10.2], "PBE0-D3(BJ)": [-9.4, -9.4, -9.6, -10.0], "r²SCAN-D4": [-9.4, -9.5, -9.8, -10.2], "CCSD(T)": [-9.9, -10.6, -11.0, -11.3], "range": [0.5, 1.2, 1.4, 1.3]}, "ωB97M-V_log10_chance_per_collision": [-0.1, -0.5, -1.1, -1.5], "ωB97M-V_limited_at_300_°C_by": "a saddle", "ωB97M-V_tunnelling_factor_at_the_highest_saddle": [1.0, 1.0, 1.0, 1.0]}, "doubts": ["Some of these results are doubtful; see the notes after them."], "notes_on_the_results": {"doubts": ["Its highest saddle lies below the free reactants in electronic energy, where transition-state theory overstates the rate. No barrier was sought on the way into the complex before it."]}, "run_times": ["search over shapes, conformers and spins, with the learned potential OrbMol-v2, 4 runs (2 to 5 atoms): 12 to 24 s each on 4 vCPUs (AMD EPYC).", "ωB97X-D3(BJ) relaxations and vibrations, and single points in four functionals, in PySCF, 4 runs (2 to 5 atoms): 22 to 84 s each on 4 vCPUs (AMD EPYC, Intel Xeon).", "search for a reaction's path, with the learned potential OrbMol-v2, 2 runs (7 atoms): 157 to 238 s each on 16 vCPUs (AMD EPYC).", "ωB97X-D3(BJ) saddle search and vibrations, and single points in four functionals, in PySCF (7 atoms): 786 s on 8 vCPUs (AMD EPYC).", "ωB97X-D3(BJ) relaxation of a complex, its vibrations, and single points in four functionals, in PySCF (7 atoms): 500 s on 8 vCPUs (Intel Xeon).", "CCSD(T) in a triple-zeta basis, and MP2 in that and a quadruple-zeta one, in PySCF (7 atoms): 772 s on 8 vCPUs (AMD EPYC).", "CCSD(T) in a triple-zeta basis, and MP2 in that and a quadruple-zeta one, in PySCF, 4 runs (2 to 5 atoms): 16 to 60 s each on 4 vCPUs (AMD EPYC, Intel Xeon)."]}